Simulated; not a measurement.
{"formula": "Ti3PdAl2C", "space_group": "Fd-3m", "property": "Bader charges", "method": {"name": "r²SCAN, with Bader's analysis of the density", "program": "our DFT code", "known_error": "In our tests on over 100 crystals, our DFT code's and VASP's mean charges of an element differed by 0.01 e in the median, and by about 0.3 e at most, in perchlorates, where our DFT code's match a calculation with all the electrons."}, "notes": ["A Bader charge is not an oxidation state: in a salt it's usually smaller, and in an alloy it also counts how the atoms share the space.", "Our own script averages the atoms' charges, and gives any maximum of the density on a bond between two like atoms of a non-metal or metalloid to those atoms.", "Electrons between the atoms, as in an electride, count as an atom's unless the density has a maximum there."], "structure": {"origin_choice": 2, "cell": {"a": 11.619}, "sites": [["Ti", "48f", 0.4417, 0.125, 0.125], ["Pd", "16c", 0, 0, 0], ["Al", "32e", 0.2097, 0.2097, 0.2097], ["C", "16d", 0.5, 0.5, 0.5]], "relaxed_in": "r²SCAN", "starting_structure": "a guess, made by putting other elements into another crystal's structure, and relaxing or resizing it with learned potentials"}, "values": {"mean_charges_e": {"Ti": 1.37, "Pd": -3.43, "Al": 0.75, "C": -2.18}, "mean_basin_volumes_Å3": {"Ti": 10.7, "Pd": 29.0, "Al": 11.4, "C": 14.3}}, "ground_state": {"method": "r²SCAN", "program": "our DFT code", "energy_above_hull_meV_per_atom": 0, "magnetic_order": "none"}, "run_times": {"this_property": ["Our DFT code, r²SCAN single point with Bader charges (28 atoms, 6×6×6 k-mesh): 71 s on 4 vCPUs (Intel Xeon)."]}}